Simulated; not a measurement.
{"formula": "Tl2GdP2S7", "space_group": "C2/m", "property": "orbital make-up of the electronic states", "method": {"name": "r²SCAN+rVV10, with Löwdin's projections of the states", "program": "our DFT code", "known_error": "In our tests on 61 crystals, our DFT code and VASP agreed within 0.05 eV on a centre and 1 point on a share nine times in ten, but another choice of orbitals often changes a share by 10 to 60% of itself, and typically moves a centre by 0.1 eV, or by 0.3 for an early metal's d and 0.7 for a metal's p."}, "notes": ["Our DFT code projects the states on free atoms' orbitals, made orthogonal by Löwdin's method, and our own script averages over energy, so counts and shares are approximate.", "A shell's centre is the mean energy of the middle 80% of its filled states, over all its element's atoms, and its marks are the means around their 10% and 90% points. Its count includes its share of the bonds, so a formally empty shell has one too.", "r²SCAN puts Gd's filled 4f states about 3 eV too high, and its empty ones too low.", "Energies are from the valence-band top, and states are counted down to −12 eV, or −17 for Tl 6s, Tl 6p, Gd 5d, P 3p and S 3p. A shell may have gaps between its marks, so its centre is a mean and needn't be a level. Weight in a distant band can pull a mark far out, and the centre too.", "The shares of the highest filled and the lowest empty state are means over any states that are degenerate with them. Those within 0.3 eV can differ, since a flatter band nearby can outweigh that state.", "The rest of the states lies in shells that aren't named, such as most elements' outer s, or in no orbital, as between the atoms. Most metals' empty p shells aren't projected on, so their neighbours' counts and shares take in part of that weight.", "The d shell of Gd is wide enough to take in part of the neighbours' states, so its weight in the filled states can be too high.", "These states are calculated without spin–orbit coupling, which would split Gd 4f and Tl 6p.", "The remaining notes are on the crystal's structure and ground state.", "The gap in r²SCAN+rVV10 is typically 20 to 30% too narrow, by our tests.", "r²SCAN+rVV10 can choose the wrong magnetic order, or give one to a crystal that really has none."], "caution": "The crystal's structure or ground state is in some doubt; see the notes after the results.", "structure": {"cell": {"a": 20.607, "b": 6.615, "c": 9.231, "beta": 108.71}, "sites": [["Tl", "4i", 0.0122, 0, 0.2586], ["Tl", "4i", 0.3189, 0, 0.6865], ["Gd", "4i", 0.3413, 0, 0.1615], ["P", "4i", 0.1652, 0, 0.0551], ["P", "4i", 0.4504, 0, 0.5216], ["S", "4i", 0.2199, 0, 0.9042], ["S", "4i", 0.2306, 0, 0.2737], ["S", "4i", 0.4757, 0, 0.7492], ["S", "8j", 0.1003, 0.25, 0.5843], ["S", "8j", 0.1028, 0.247, 0.0166]], "relaxed_in": "r²SCAN+rVV10", "starting_structure": "a guess, made by putting other elements into another crystal's structure, and relaxing or resizing it with learned potentials"}, "values": {"filled_shells": {"Tl 6s": {"electrons_per_atom": 1.9, "centre_eV": -3.74, "lower_mark_eV": -5.5, "upper_mark_eV": -0.9}, "Tl 6p": {"electrons_per_atom": 0.8, "centre_eV": null, "lower_mark_eV": null, "upper_mark_eV": -0.9}, "Gd 5d": {"electrons_per_atom": 1.7, "centre_eV": null, "lower_mark_eV": null, "upper_mark_eV": -0.8}, "Gd 4f": {"electrons_per_atom": 7.1, "centre_eV": -4.44, "lower_mark_eV": -4.6, "upper_mark_eV": -4.3}, "P 3p": {"electrons_per_atom": 2.9, "centre_eV": null, "lower_mark_eV": null, "upper_mark_eV": -3.4}, "S 3p": {"electrons_per_atom": 4.5, "centre_eV": -2.26, "lower_mark_eV": -5.7, "upper_mark_eV": -0.5}}, "shares_within_0.3_eV_of_the_valence_band_top_percent": {"S 3p": 92, "Gd 5d": 1, "Tl 6s": 1, "P 3p": 1, "Tl 6p": 1, "Gd 4f": 1, "the rest": 2}, "shares_within_0.3_eV_of_the_conduction_band_bottom_percent": {"Gd 4f": 65, "S 3p": 9, "Gd 5d": 7, "Tl 6p": 5, "P 3p": 2, "the rest": 11}, "shares_of_the_highest_filled_state_percent": {"S 3p": 98, "the rest": 1}, "shares_of_the_lowest_empty_state_percent": {"Gd 4f": 30, "S 3p": 22, "Tl 6p": 13, "Gd 5d": 9, "P 3p": 1, "Tl 6s": 1, "the rest": 24}, "other_spins_edge_below_the_valence_band_top_eV": 0.04, "other_spins_edge_above_the_conduction_band_bottom_eV": 0.04, "top_and_bottom_have_opposite_spins": true}, "ground_state": {"method": "r²SCAN+rVV10", "program": "our DFT code", "energy_above_hull_meV_per_atom": 0, "magnetic_order": "ferromagnetic", "kind_of_order_is_decided_in_this_method": false}, "notes_on_the_results": {"notes": ["Part of Tl 6p lies far down, among the s bands, which pull its lower mark down to −13.7 eV, and can pull its centre too, which comes out at −3.99 eV, so neither is given as a value.", "Part of Gd 5d lies far down, among the s bands, which pull its lower mark down to −12.0 eV, and can pull its centre too, which comes out at −3.36 eV, so neither is given as a value.", "Part of P 3p lies far down, among the s bands, which pull its lower mark down to −12.8 eV, and can pull its centre too, which comes out at −7.40 eV, so neither is given as a value.", "The remaining notes are on the crystal's structure and ground state.", "The magnetic order is undecided, since the lowest states are too close to rank with confidence."]}, "run_times": {"this_property": ["Our DFT code, r²SCAN+rVV10 single point with density of states (24 atoms, 48 k-points, 567-point k-mesh for the density of states, spin-polarised): 2.4 min on 16 vCPUs (AMD EPYC)."]}}